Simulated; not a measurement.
{"formula": "Cs4PoO5", "space_group": "I4", "property": "effective masses", "method": {"name": "r²SCAN without spin–orbit coupling or phonons, as the bare bands' conductivity masses, averaged over each edge's carriers at 300 K", "program": "The DFT code and BoltzTraP2 26.3.1"}, "notes": ["A carrier's mass is the harmonic mean over directions.", "The distance to the next band is the least at one k-point, among the states within 0.1 eV of the edge.", "A density-of-states mass gives the effective density of states at 300 K, and can lie under the conductivity mass where a band isn't parabolic.", "Spin–orbit coupling on its heavy atoms can change the masses markedly.", "Values are capped at 50 mₑ. A heavier mass is only rough, and the interpolation's noise can make it far too light.", "Coordinates of k are in the reciprocal axes of the conventional cell.", "The remaining notes are on the crystal's structure and ground state.", "Nearly all the compounds of Po from which the hull is built are copies of like elements' compounds, so a missing competing phase is likelier than usual."], "caution": "Some of these results are doubtful; see the notes after them.", "structure": {"cell": {"a": 8.956, "c": 6.158}, "sites": [["Cs", "8c", 0.0945, 0.3004, 0], ["Po", "2a", 0, 0, 0.4679], ["O", "2a", 0, 0, 0.1473], ["O", "8c", 0.0746, 0.211, 0.5268]], "relaxed_in": "r²SCAN", "starting_structure": "a guess, made by putting other elements into another crystal's structure, with its cell estimated from like compounds, by learned potentials and a fit to DFT's volumes"}, "values": {"electron_mass_mₑ": 0.95, "electron_masses_by_direction_mₑ": {"in the ab plane": 0.94, "along c": 0.95}, "electron_density_of_states_mass_mₑ": 0.87, "effective_density_of_conduction_states_at_300_K_per_cm3": 2e+19, "conduction_bottom_at": "Γ", "distance_to_the_next_conduction_band_eV": 3.18, "hole_mass_mₑ": 39, "hole_masses_by_direction_mₑ": {"in the ab plane": 32, "along c": "over 50"}, "hole_density_of_states_mass_mₑ": 23, "effective_density_of_valence_states_at_300_K_per_cm3": 2.8e+21, "valence_top_at": "near k = (0.02, 0.35, 0)", "distance_to_the_next_valence_band_eV": 0.32}, "ground_state": {"method": "r²SCAN", "program": "dft", "energy_above_hull_meV_per_atom": 0, "magnetic_order": "none"}, "notes_on_the_results": {"notes": ["The valence band comes within 0.02 eV of its top at Γ too.", "Holes, whose edge lies at a point near k = (0.02, 0.35, 0): 32.1 mₑ in the ab plane and 70 along c, with a harmonic mean of 39.2. Their band comes within 0.02 eV of that edge at Γ, where the gap counts as direct. Their density-of-states mass, with all bands and valleys, is 23.4 mₑ. At the edge's own wavevector, the next band lies 0.50 eV lower. Among the states within 0.1 eV of the edge, that vertical distance falls to about 0.32 eV.", "The gap of these bands, 1.64 eV, is well under HSE06's with spin–orbit coupling, 2.77, so their edges may be other states than the real ones, or have other shapes.", "The remaining notes are on the crystal's structure and ground state.", "Spin–orbit coupling narrows the gap in r²SCAN little, if at all. In our tests on such compounds of Pb, Bi or Po, that gap was typically 20 to 30% narrower than HSE06's, which may itself be too wide."], "on_the_method": {"known_error": "We have no test on bands as narrow as its holes', whose masses depend strongly on the functional, and whose real carriers often hop as small polarons."}}, "run_times": {"this_property": ["r²SCAN single point with band energies, 3 runs (10 atoms, 45 k-points): from 13 s (bands at 1 k-point) to 42 s (bands at 61 k-points) on 4 vCPUs (Intel Xeon), summing to 72 s.", "r²SCAN single point with band energies, 3 runs (10 atoms, 45 k-points): from 20 s (bands at 109 k-points) to 39 s (bands at 320 k-points) on 16 vCPUs (Intel Xeon), summing to 85 s.", "BoltzTraP2, band interpolation and Boltzmann transport (10 atoms, 4 bands, 184 irreducible k-points): 5 s on 4 vCPUs (Intel Xeon).", "Together these used 28 vCPU-minutes."]}}